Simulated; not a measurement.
{"series": "Bi at the Σ9 (221)[1-10] symmetric tilt boundary of fcc metals", "what_changes": "the host", "about": "These values are gathered from the members' own records, and the series may have further members that aren't given here. A pair of members is compared in the methods that have both. The methods disagree on it if two put it in opposite orders, each by more than any stated margin, and it's otherwise too close to tell if one is within that margin. Signs are counted likewise. A percentage is null where the mean size is within the margin. Agreement between methods doesn't show that they're right.", "quantities": [{"quantity": "segregation energy, in eV: the guest's lowest form at the boundary less its lowest in the bulk, so negative where it's bound", "methods_and_checks": [{"for": ["Al", "Cu", "Au"], "about": "r²SCAN relaxations, from a learned potential's search, with the other methods as single points on those structures, scaled to their own lattices. They're at 0 K, with one guest in a small periodic cell. In our tests on 14 cases in metals, twice the area moved the lowest segregation energy by 0.04 eV on average (6% of the mean size, and at most 0.20 eV), and the change in the work of separation by 0.05 eV on average (5% of the mean size, and at most 0.39 eV). Harder searches on other potentials found a form over 0.05 eV lower, in the bulk or at the boundary, in none of 40 random cases, and on the faces in 1 of 40. This sort missed its lab check, of segregation energies in metals. Differences between guests' enthalpies in one metal were off by 0.43 eV, or 139% of their measured size. The median of three of our higher-energy boundaries stood for a polycrystal. Ours is the lowest site's energy at 0 K, while a measurement is made hot, and averages over many sites."}, {"for": ["Ni"], "about": "In our tests on 14 cases in metals, twice the area moved the lowest segregation energy by 0.04 eV on average (6% of the mean size, and at most 0.20 eV), and the change in the work of separation by 0.05 eV on average (5% of the mean size, and at most 0.39 eV). Harder searches on other potentials found a form over 0.05 eV lower, in the bulk or at the boundary, in none of 40 random cases, and on the faces in 1 of 40. This sort missed its lab check, of segregation energies in metals. Differences between guests' enthalpies in one metal were off by 0.43 eV, or 139% of their measured size. The median of three of our higher-energy boundaries stood for a polycrystal. Ours is the lowest site's energy at 0 K, while a measurement is made hot, and averages over many sites."}], "members": [{"member": "Al", "r²SCAN": -0.85, "PBEsol": -0.72, "RPBE": -0.72}, {"member": "Ni"}, {"member": "Cu", "r²SCAN": -0.64, "PBEsol": -0.69, "RPBE": -0.55}, {"member": "Au", "r²SCAN": -0.49, "PBEsol": -0.6, "RPBE": -0.38}]}, {"quantity": "change in the ideal work of separation, in eV for each guest, when the boundary is parted into two free faces, with the guest in its lowest form on or just under either face", "methods_and_checks": [{"for": ["Al", "Cu", "Au"], "about": "r²SCAN relaxations, from a learned potential's search, with the other methods as single points on those structures, scaled to their own lattices. They're at 0 K, with one guest in a small periodic cell. In our tests on 14 cases in metals, twice the area moved the lowest segregation energy by 0.04 eV on average (6% of the mean size, and at most 0.20 eV), and the change in the work of separation by 0.05 eV on average (5% of the mean size, and at most 0.39 eV). Harder searches on other potentials found a form over 0.05 eV lower, in the bulk or at the boundary, in none of 40 random cases, and on the faces in 1 of 40. This sort passed its lab check, of the sign of a guest's effect on cohesion in metals. Most of those measurements are loose, and the size of the change is unchecked."}, {"for": ["Ni"], "about": "In our tests on 14 cases in metals, twice the area moved the lowest segregation energy by 0.04 eV on average (6% of the mean size, and at most 0.20 eV), and the change in the work of separation by 0.05 eV on average (5% of the mean size, and at most 0.39 eV). Harder searches on other potentials found a form over 0.05 eV lower, in the bulk or at the boundary, in none of 40 random cases, and on the faces in 1 of 40. This sort passed its lab check, of the sign of a guest's effect on cohesion in metals. Most of those measurements are loose, and the size of the change is unchecked."}], "members": [{"member": "Al", "r²SCAN": -1.86, "PBEsol": -1.4, "RPBE": -1.55}, {"member": "Ni"}, {"member": "Cu", "r²SCAN": -2.49, "PBEsol": -2.27, "RPBE": -1.96}, {"member": "Au", "r²SCAN": -1.04, "PBEsol": -0.98, "RPBE": -0.69}]}]}